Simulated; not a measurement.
{"series": "On CuI(110), one Cu atom takes one py after another", "what_changes": "their number", "about": "These values are gathered from the members' own records, and the series may have further members that aren't given here. A pair of members is compared in the methods that have both. The methods disagree on it if two put it in opposite orders, each by more than any stated margin, and it's otherwise too close to tell if one is within that margin. Signs are counted likewise. A percentage is null where the mean size is within the margin. Agreement between methods doesn't show that they're right.", "quantities": [{"quantity": "the energy to take up the last ligand, in eV", "methods_and_checks": ["A model of a step in thermal atomic layer etching. Materials and reagents are varied systematically, so this pair needn't be a known or workable etch. Each value is the energy of its equation's right side less the left, so a large positive one is a very unfavourable step. What isn't in square brackets is a gas. Each gas is the one written molecule, though some would condense or form dimers, as those of Al and Ga do strongly. Plane-wave PAW DFT, with no zero-point terms. Learned potentials proposed the structures, r²SCAN+rVV10 converged them, and any other method is a single point on those. RPBE has no dispersion term, so can put a state that dispersion binds, as it does a large adsorbed molecule, far too high. This sort of step hasn't been checked against measurements on surfaces. With two or more ligands on the atom, one search alone can miss a far lower form. "], "members": [{"member": "1", "note": "[surface] + pyridine → [Cu with 1 py]. py is pyridine. Its own record lists a doubt.", "r²SCAN+rVV10": -1.07, "HSE06-D3(BJ)": -1.01, "rev-vdW-DF2": -0.94, "RPBE": -0.19, "ωB97M-V": -0.93}, {"member": "2", "note": "[Cu with 1 py] + pyridine → [Cu with 2 py]. With 2 py, the Cu atom has moved 4.9 Å from its site, and is already partly removed. py is pyridine. Its own record lists a doubt.", "r²SCAN+rVV10": -0.7, "HSE06-D3(BJ)": -0.51, "rev-vdW-DF2": -0.59, "RPBE": 0.12, "ωB97M-V": -0.51}], "agreement": {"margin": 0.03, "all methods but RPBE": {"on_each_member's_sign": {"agree": 2, "disagree": 0}, "on_each_pair's_order": {"agree": 1, "disagree": 0}}, "all methods": {"on_each_member's_sign": {"agree": 1, "disagree": 1}, "on_each_pair's_order": {"agree": 1, "disagree": 0}}, "HSE06-D3(BJ) against r²SCAN+rVV10": {"on_each_member's_sign": {"agree": 2, "disagree": 0}, "on_each_pair's_order": {"agree": 1, "disagree": 0}, "mean_difference": 0.125, "mean_absolute_difference_as_percent_of_the_mean_size": 14.1, "mean_absolute_difference_in_changes_between_members_as_percent_of_their_mean_size": 35.1}, "rev-vdW-DF2 against r²SCAN+rVV10": {"on_each_member's_sign": {"agree": 2, "disagree": 0}, "on_each_pair's_order": {"agree": 1, "disagree": 0}, "mean_difference": 0.12, "mean_absolute_difference_as_percent_of_the_mean_size": 13.6, "mean_absolute_difference_in_changes_between_members_as_percent_of_their_mean_size": 5.4}, "ωB97M-V against r²SCAN+rVV10": {"on_each_member's_sign": {"agree": 2, "disagree": 0}, "on_each_pair's_order": {"agree": 1, "disagree": 0}, "mean_difference": 0.165, "mean_absolute_difference_as_percent_of_the_mean_size": 18.6, "mean_absolute_difference_in_changes_between_members_as_percent_of_their_mean_size": 13.5}, "RPBE against r²SCAN+rVV10": {"on_each_member's_sign": {"agree": 1, "disagree": 1}, "on_each_pair's_order": {"agree": 1, "disagree": 0}, "mean_difference": 0.85, "mean_absolute_difference_as_percent_of_the_mean_size": 96.0, "mean_absolute_difference_in_changes_between_members_as_percent_of_their_mean_size": 16.2}}}, {"quantity": "the energy for the atom to leave with its ligands, in eV", "methods_and_checks": ["A model of a step in thermal atomic layer etching. Materials and reagents are varied systematically, so this pair needn't be a known or workable etch. Each value is the energy of its equation's right side less the left, so a large positive one is a very unfavourable step. What isn't in square brackets is a gas. Each gas is the one written molecule, though some would condense or form dimers, as those of Al and Ga do strongly. Plane-wave PAW DFT, with no zero-point terms. Learned potentials proposed the structures, r²SCAN+rVV10 converged them, and any other method is a single point on those. RPBE has no dispersion term, so can put a state that dispersion binds, as it does a large adsorbed molecule, far too high. This sort of step hasn't been checked against measurements on surfaces. With two or more ligands on the atom, one search alone can miss a far lower form. "], "members": [{"member": "1", "note": "[Cu with 1 py] → [vacancy] + CuI(py). In r²SCAN+rVV10 the vacancy can heal by 1.1 eV. Its own record lists a doubt.", "r²SCAN+rVV10": 2.67, "HSE06-D3(BJ)": 3.59, "rev-vdW-DF2": 2.18, "RPBE": 0.34, "ωB97M-V": 3.08}, {"member": "2", "note": "[Cu with 2 py] → [vacancy] + CuI(py)₂. With 2 py, the Cu atom has moved 4.9 Å from its site, and is already partly removed. In r²SCAN+rVV10 the vacancy can heal by 1.1 eV. Its own record lists a doubt.", "r²SCAN+rVV10": 2.8, "HSE06-D3(BJ)": 3.64, "rev-vdW-DF2": 2.36, "RPBE": 0.15, "ωB97M-V": 3.18}], "agreement": {"margin": 0.03, "all methods but RPBE": {"on_each_member's_sign": {"agree": 2, "disagree": 0}, "on_each_pair's_order": {"agree": 1, "disagree": 0}}, "all methods": {"on_each_member's_sign": {"agree": 2, "disagree": 0}, "on_each_pair's_order": {"agree": 0, "disagree": 1}}, "HSE06-D3(BJ) against r²SCAN+rVV10": {"on_each_member's_sign": {"agree": 2, "disagree": 0}, "on_each_pair's_order": {"agree": 1, "disagree": 0}, "mean_difference": 0.88, "mean_absolute_difference_as_percent_of_the_mean_size": 32.2, "mean_absolute_difference_in_changes_between_members_as_percent_of_their_mean_size": 61.5}, "rev-vdW-DF2 against r²SCAN+rVV10": {"on_each_member's_sign": {"agree": 2, "disagree": 0}, "on_each_pair's_order": {"agree": 1, "disagree": 0}, "mean_difference": -0.465, "mean_absolute_difference_as_percent_of_the_mean_size": 17.0, "mean_absolute_difference_in_changes_between_members_as_percent_of_their_mean_size": 38.5}, "ωB97M-V against r²SCAN+rVV10": {"on_each_member's_sign": {"agree": 2, "disagree": 0}, "on_each_pair's_order": {"agree": 1, "disagree": 0}, "mean_difference": 0.395, "mean_absolute_difference_as_percent_of_the_mean_size": 14.4, "mean_absolute_difference_in_changes_between_members_as_percent_of_their_mean_size": 23.1}, "RPBE against r²SCAN+rVV10": {"on_each_member's_sign": {"agree": 2, "disagree": 0}, "on_each_pair's_order": {"agree": 0, "disagree": 1}, "mean_difference": -2.49, "mean_absolute_difference_as_percent_of_the_mean_size": 91.0, "mean_absolute_difference_in_changes_between_members_as_percent_of_their_mean_size": 246.2}}}, {"quantity": "the energy of the whole removal from this site, in eV", "methods_and_checks": ["A model of a step in thermal atomic layer etching. Materials and reagents are varied systematically, so this pair needn't be a known or workable etch. Each value is the energy of its equation's right side less the left, so a large positive one is a very unfavourable step. What isn't in square brackets is a gas. Each gas is the one written molecule, though some would condense or form dimers, as those of Al and Ga do strongly. Plane-wave PAW DFT, with no zero-point terms. Learned potentials proposed the structures, r²SCAN+rVV10 converged them, and any other method is a single point on those. RPBE has no dispersion term, so can put a state that dispersion binds, as it does a large adsorbed molecule, far too high. This sort of step hasn't been checked against measurements on surfaces. With two or more ligands on the atom, one search alone can miss a far lower form. "], "members": [{"member": "1", "note": "[surface] + pyridine → [vacancy] + CuI(py). In r²SCAN+rVV10 the vacancy can heal by 1.1 eV. Its own record lists a doubt.", "r²SCAN+rVV10": 1.6, "HSE06-D3(BJ)": 2.58, "rev-vdW-DF2": 1.24, "RPBE": 0.15, "ωB97M-V": 2.15}, {"member": "2", "note": "[surface] + 2 pyridine → [vacancy] + CuI(py)₂. In r²SCAN+rVV10 the vacancy can heal by 1.1 eV. Its own record lists a doubt.", "r²SCAN+rVV10": 1.04, "HSE06-D3(BJ)": 2.12, "rev-vdW-DF2": 0.83, "RPBE": 0.08, "ωB97M-V": 1.73}], "agreement": {"margin": 0.03, "all methods but RPBE": {"on_each_member's_sign": {"agree": 2, "disagree": 0}, "on_each_pair's_order": {"agree": 1, "disagree": 0}}, "all methods": {"on_each_member's_sign": {"agree": 2, "disagree": 0}, "on_each_pair's_order": {"agree": 1, "disagree": 0}}, "HSE06-D3(BJ) against r²SCAN+rVV10": {"on_each_member's_sign": {"agree": 2, "disagree": 0}, "on_each_pair's_order": {"agree": 1, "disagree": 0}, "mean_difference": 1.03, "mean_absolute_difference_as_percent_of_the_mean_size": 78.0, "mean_absolute_difference_in_changes_between_members_as_percent_of_their_mean_size": 17.9}, "rev-vdW-DF2 against r²SCAN+rVV10": {"on_each_member's_sign": {"agree": 2, "disagree": 0}, "on_each_pair's_order": {"agree": 1, "disagree": 0}, "mean_difference": -0.285, "mean_absolute_difference_as_percent_of_the_mean_size": 21.6, "mean_absolute_difference_in_changes_between_members_as_percent_of_their_mean_size": 26.8}, "ωB97M-V against r²SCAN+rVV10": {"on_each_member's_sign": {"agree": 2, "disagree": 0}, "on_each_pair's_order": {"agree": 1, "disagree": 0}, "mean_difference": 0.62, "mean_absolute_difference_as_percent_of_the_mean_size": 47.0, "mean_absolute_difference_in_changes_between_members_as_percent_of_their_mean_size": 25.0}, "RPBE against r²SCAN+rVV10": {"on_each_member's_sign": {"agree": 2, "disagree": 0}, "on_each_pair's_order": {"agree": 1, "disagree": 0}, "mean_difference": -1.21, "mean_absolute_difference_as_percent_of_the_mean_size": 91.3, "mean_absolute_difference_in_changes_between_members_as_percent_of_their_mean_size": 87.5}}}, {"quantity": "the energy of the whole removal from the bulk crystal, in eV", "methods_and_checks": ["A model of a step in thermal atomic layer etching. Materials and reagents are varied systematically, so this pair needn't be a known or workable etch. Each value is the energy of its equation's right side less the left, so a large positive one is a very unfavourable step. What isn't in square brackets is a gas. Each gas is the one written molecule, though some would condense or form dimers, as those of Al and Ga do strongly. Plane-wave PAW DFT, with no zero-point terms. Learned potentials proposed the structures, r²SCAN+rVV10 converged them, and any other method is a single point on those. RPBE has no dispersion term, so can put a state that dispersion binds, as it does a large adsorbed molecule, far too high. This sort of step hasn't been checked against measurements on surfaces. With two or more ligands on the atom, one search alone can miss a far lower form. "], "members": [{"member": "1", "note": "[Cu's share of the crystal] + pyridine → CuI(py). Its own record lists a doubt.", "r²SCAN+rVV10": 0.57, "HSE06-D3(BJ)": 0.97, "rev-vdW-DF2": 0.36, "RPBE": -0.2, "ωB97M-V": 0.67}, {"member": "2", "note": "[Cu's share of the crystal] + 2 pyridine → CuI(py)₂. Its own record lists a doubt.", "r²SCAN+rVV10": 0.01, "HSE06-D3(BJ)": 0.52, "rev-vdW-DF2": -0.05, "RPBE": -0.27, "ωB97M-V": 0.25}], "agreement": {"margin": 0.03, "all methods but RPBE": {"on_each_member's_sign": {"agree": 1, "disagree": 1}, "on_each_pair's_order": {"agree": 1, "disagree": 0}}, "all methods": {"on_each_member's_sign": {"agree": 0, "disagree": 2}, "on_each_pair's_order": {"agree": 1, "disagree": 0}}, "HSE06-D3(BJ) against r²SCAN+rVV10": {"on_each_member's_sign": {"agree": 1, "disagree": 0, "too_close_to_tell": 1}, "on_each_pair's_order": {"agree": 1, "disagree": 0}, "mean_difference": 0.455, "mean_absolute_difference_as_percent_of_the_mean_size": 156.9, "mean_absolute_difference_in_changes_between_members_as_percent_of_their_mean_size": 19.6}, "rev-vdW-DF2 against r²SCAN+rVV10": {"on_each_member's_sign": {"agree": 1, "disagree": 0, "too_close_to_tell": 1}, "on_each_pair's_order": {"agree": 1, "disagree": 0}, "mean_difference": -0.135, "mean_absolute_difference_as_percent_of_the_mean_size": 46.6, "mean_absolute_difference_in_changes_between_members_as_percent_of_their_mean_size": 26.8}, "ωB97M-V against r²SCAN+rVV10": {"on_each_member's_sign": {"agree": 1, "disagree": 0, "too_close_to_tell": 1}, "on_each_pair's_order": {"agree": 1, "disagree": 0}, "mean_difference": 0.17, "mean_absolute_difference_as_percent_of_the_mean_size": 58.6, "mean_absolute_difference_in_changes_between_members_as_percent_of_their_mean_size": 25.0}, "RPBE against r²SCAN+rVV10": {"on_each_member's_sign": {"agree": 0, "disagree": 1, "too_close_to_tell": 1}, "on_each_pair's_order": {"agree": 1, "disagree": 0}, "mean_difference": -0.525, "mean_absolute_difference_as_percent_of_the_mean_size": 181.0, "mean_absolute_difference_in_changes_between_members_as_percent_of_their_mean_size": 87.5}}}]}